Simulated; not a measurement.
{"formula": "Mg3Ag2Zn2P4", "space_group": "P-3m1", "property": "Bader charges", "method": {"name": "r²SCAN, with Bader's analysis of the density", "program": "our DFT code", "known_error": "In our tests on over 100 crystals, our DFT code's and VASP's mean charges of an element differed by 0.01 e in the median, and by about 0.3 e at most, in perchlorates, where our DFT code's match a calculation with all the electrons."}, "notes": ["Sites are numbered by element in the order of the structure's list, and are given only where an element's atoms differ by 0.05 e or more.", "A Bader charge is not an oxidation state: in a salt it's usually smaller, and in an alloy it also counts how the atoms share the space.", "Our own script averages the atoms' charges, and gives any maximum of the density on a bond between two like atoms of a non-metal or metalloid to those atoms.", "Electrons between the atoms, as in an electride, count as an atom's unless the density has a maximum there."], "values": {"mean_charges_e": {"Mg": 1.67, "Ag": -0.39, "Zn": 0.65, "P": -1.38}, "charges_of_unlike_sites_e": {"P1": -1.46, "P2": -1.31}, "mean_basin_volumes_Å3": {"Mg": 6.4, "Ag": 20.7, "Zn": 14.4, "P": 27.2}}, "structure": {"cell": {"a": 4.122, "c": 13.463}, "sites": [["Mg", "1a", 0, 0, 0], ["Mg", "2c", 0, 0, 0.2637], ["Ag", "2d", "1/3", "2/3", 0.1483], ["Zn", "2d", "1/3", "2/3", 0.5661], ["P", "2d", "1/3", "2/3", 0.381], ["P", "2d", "1/3", "2/3", 0.8767]], "relaxed_in": "r²SCAN", "starting_structure": "a guess, made by putting other elements into a structure that a learned potential had relaxed, and scaling its cell"}, "ground_state": {"method": "r²SCAN", "program": "our DFT code", "energy_above_hull_meV_per_atom": 200, "magnetic_order": "none"}, "run_times": {"this_property": ["Our DFT code, r²SCAN single point with Bader charges (11 atoms, 576 k-points): 26 s on 4 vCPUs (AMD EPYC)."]}}